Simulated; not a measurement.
{"material": "P6₃/mmc MoTe₂(0001) on P2₁2₁2 As₂SO₆(001)", "family": "junctions of semiconductors and insulators", "design": {"substrate": "As2SO6", "film": "MoTe2", "fit": 1}, "method": "One abrupt interface between two stoichiometric slabs in vacuum, at 0 K, with the film strained to the substrate. Indices are on the axes of each space group's standard setting. Each crystal was relaxed beforehand in r²SCAN+rVV10 in VASP. The learned potential PET-MAD ranked its faces and endings, and with D3 chose the arrangement, and but for magnetic metals and some other magnets set the film's thinning and inner displacements and each slab's far face, which DFT holds as they are. r²SCAN+rVV10 in our DFT code (PAW, 480 eV, dipole correction) relaxed up to 6 Å on each side of the interface, and the same atoms of each slab alone, for up to three pairs of endings. The values are those of the pair with the highest work of separation less the cost of its two cuts, which is the potential's less what the bare slabs gain in DFT. Band edges are those of the unstrained bulk crystals in HSE06, plus any spin–orbit shift from r²SCAN in VASP, lined up by the atoms' potentials in each slab's middle, and followed to the interface along any field there.", "check_against_measurements": {"summary": "The valence offsets were compared with published measurements on 103 pairs, whatever face was measured, and the conduction offsets on 40, many of them derived from measured gaps. They were 0.91 and 0.93 eV off (root mean square). Half of the valence offsets were within 0.38 eV, but 19 missed by over 1 eV, and the worst by 3.9 eV. Sorted afterwards, those with a face that is said to be made neutral by a partly filled plane, or with a warning of a field, did no better than predicting no change, and those with a gap of over 6 eV were about 1.2 eV off. The work and the dipole are unchecked. About a fifth of the library was added after this comparison: most of its magnets, ordered alloys and semimetals, every crystal of over 24 atoms, and those with Pr, Nd or a noble gas.", "properties": {"valence offset": {"bar": "missed, with a mean error in a change of 0.92 eV, against a bar of 0.35 and 1.76 for predicting no change", "least_change_taken_as_resolved": "0.95 eV"}, "conduction offset": {"bar": "missed, with a mean error in a change of 0.70 eV, against a bar of 0.35 and 1.42 for predicting no change", "least_change_taken_as_resolved": "0.95 eV"}}}, "warnings": ["Nothing tests how far the two crystals would react in time, or whether this interface could be grown. Other faces, endings or oxygen contents can give very different values."], "substrate": {"formula": "As2SO6", "space_group": "P2_12_12", "lattice_lengths_A": [4.614, 11.477, 4.665], "face": "(001)", "cells_in_the_ending": 1, "outer_planes_before_relaxing": "O₂, As₂S at 0.8 Å, O₂ at 1.1 Å, O₄ at 1.7 Å", "on_the_relaxed_bare_face": "each element's outermost atom lies at a depth of 0.0 Å for O, 0.8 Å for S and 0.8 Å for As", "hse06_gap_eV": 5.72, "r2scan_rvv10_gap_without_spin_orbit_coupling_eV": 4.84, "spin_orbit_coupling_included": true, "bare_ionisation_energy_eV": 7.87, "bare_electron_affinity_eV": 2.15}, "film": {"formula": "MoTe2", "space_group": "P6_3/mmc", "lattice_lengths_A": [3.546, 3.546, 14.239], "face": "(0001)", "cells_in_the_ending": 1, "outer_planes_before_relaxing": "Te, Mo at 1.8 Å", "on_the_relaxed_bare_face": "each element's outermost atom lies at a depth of 0.0 Å for Te and 1.8 Å for Mo", "note": "The lattice lengths are the unstrained crystal's, and the bare levels the strained film's.", "hse06_gap_eV": 1.21, "r2scan_rvv10_gap_without_spin_orbit_coupling_eV": 0.9, "spin_orbit_coupling_included": true, "bare_ionisation_energy_eV": 5.07, "bare_electron_affinity_eV": 3.87}, "fit": "10 cells of MoTe₂(0001) on 2 of As₂SO₆(001), with [5-4-10] along [100], in 105.9 Å² and 264 atoms; the film is strained by +1.5% and −4.2% in the plane and +1.4% along its normal", "values": {"valence_offset_eV": 2.85, "conduction_offset_eV": -1.66, "work_of_separation_J_per_m2": 0.24, "shortest_distance_across_A": 3.37, "interface_dipole_eV": 0.06, "alignment": "straddling (type I), with the lower conduction edge in MoTe₂ and the higher valence edge in MoTe₂"}, "standard_errors": {}, "definitions": {"valence_offset_eV": "The film's valence edge less the substrate's.", "conduction_offset_eV": "The film's conduction edge less the substrate's.", "work_of_separation_J_per_m2": "The energy to part the interface into two relaxed slabs, with the film still strained.", "shortest_distance_across_A": "The shortest distance between an atom of the substrate and one of the film.", "interface_dipole_eV": "How far joining raises the film's levels against the substrate's, from where a common vacuum level puts them."}, "search": ["the learned potential PET-MAD, with D3's dispersion, relaxed 32 placings, and has a work of separation of 0.28 J/m² for this one", "As₂SO₆ ends, before relaxing and in one cell of its face, in O₂, As₂S at 0.8 Å, O₂ at 1.1 Å, O₄ at 1.7 Å", "MoTe₂ ends, before relaxing and in one cell of its face, in Te, Mo at 1.8 Å"], "other_endings": [], "bonding": "shortest distance across 3.37 Å (Te–O, the film's atom first); contacts within 1.17 times their covalent radii and 0.7 Å of both atoms' shortest: none", "structure": {"cell_A": [[-9.228, 0.0, 0.0], [-4.614, -11.477, 0.0], [0.0, 0.0, 60.48]], "symbols": "O O S As As O O O O O O O O As As S O O O O S As As O O O O O O O O As As S O O O O S As As O O O O O O O O As As S O O O O S As As O O O O O O O O As As S O O O O S As As O O O O O O O O As As S O O O O S As As O O O O O O O O As As S O O O O S As As O O O O O O O O As As S O O O O S As As O O O O O O O O As As S O O Te Mo Te Te Mo Te Te Mo Te Te Mo Te Te Mo Te Te Mo Te Te Mo Te Te Mo Te Te Mo Te Te Mo Te Te Mo Te Te Mo Te Te Mo Te Te Mo Te Te Mo Te Te Mo Te Te Mo Te Te Mo Te Te Mo Te Te Mo Te Te Mo Te Te Mo Te Te Mo Te Te Mo Te Te Mo Te Te Mo Te Te Mo Te Te Mo Te Te Mo Te Te Mo Te Te Mo Te Te Mo Te Te Mo Te Te Mo Te Te Mo Te Te Mo Te Te Mo Te Te Mo Te Te Mo Te Te Mo Te", "substrate_atoms": 144, "positions_from_the_learned_potential_A": [[-6.38, -6.84, 7.51], [-7.54, -4.68, 7.5], [-6.94, -5.74, 8.26], [-5.88, -9.19, 8.3], [-7.96, -2.26, 8.29], [-8.83, -8.69, 8.56], [-5.02, -2.74, 8.56], [-5.82, -5.21, 9.17], [-7.98, -6.24, 9.27], [-8.14, -0.54, 9.15], [-5.67, -10.93, 9.12], [-6.53, -8.49, 9.81], [-7.31, -3.0, 9.78], [-8.19, -7.93, 10.07], [-5.65, -3.54, 10.05], [-9.23, -11.47, 10.08], [-8.66, -10.4, 10.87], [-5.21, -1.05, 10.86], [-6.34, -6.81, 12.18], [-7.5, -4.67, 12.17], [-6.92, -5.74, 12.95], [-5.84, -9.27, 13.02], [-8.0, -2.21, 13.02], [-8.79, -8.73, 13.3], [-5.05, -2.75, 13.3], [-5.84, -5.21, 13.89], [-8.0, -6.26, 13.89], [-8.15, -0.53, 13.92], [-5.69, -10.95, 13.92], [-6.49, -8.48, 14.51], [-7.35, -2.99, 14.51], [-8.15, -7.95, 14.79], [-5.69, -3.53, 14.79], [-4.61, 0.0, 14.86], [-8.65, -10.41, 15.64], [-5.19, -1.07, 15.64], [-6.34, -6.81, 16.84], [-7.5, -4.67, 16.84], [-6.92, -5.74, 17.62], [-5.84, -9.27, 17.68], [-8.0, -2.21, 17.68], [-8.79, -8.73, 17.96], [-5.05, -2.75, 17.96], [-5.84, -5.21, 18.55], [-8.0, -6.26, 18.55], [-8.15, -0.53, 18.58], [-5.69, -10.95, 18.58], [-6.49, -8.48, 19.18], [-7.35, -2.99, 19.18], [-8.15, -7.95, 19.45], [-5.69, -3.53, 19.45], [-4.61, 0.0, 19.52], [-8.65, -10.41, 20.31], [-5.2, -1.07, 20.3], [-6.39, -6.79, 21.63], [-7.56, -4.65, 21.69], [-6.97, -5.74, 22.44], [-5.88, -9.23, 22.33], [-7.97, -2.16, 22.53], [-8.87, -8.74, 22.7], [-5.07, -2.78, 22.67], [-5.87, -5.23, 23.38], [-8.02, -6.3, 23.39], [-8.17, -0.54, 23.54], [-5.68, -10.97, 23.08], [-6.52, -8.53, 23.89], [-7.32, -3.0, 24.0], [-8.18, -8.04, 24.19], [-5.64, -3.51, 24.19], [-4.56, -0.03, 24.2], [-8.53, -10.45, 24.95], [-5.08, -1.12, 25.0], [-11.0, -6.84, 7.51], [-2.92, -4.68, 7.5], [-2.32, -5.74, 8.26], [-10.5, -9.19, 8.3], [-3.35, -2.26, 8.29], [-4.22, -8.69, 8.56], [-9.63, -2.74, 8.56], [-10.43, -5.21, 9.17], [-3.37, -6.24, 9.27], [-3.53, -0.54, 9.15], [-10.28, -10.93, 9.12], [-11.14, -8.49, 9.81], [-2.7, -3.0, 9.78], [-3.57, -7.93, 10.07], [-10.26, -3.54, 10.05], [-4.61, -11.47, 10.08], [-13.27, -10.4, 10.87], [-0.6, -1.05, 10.86], [-10.95, -6.81, 12.18], [-2.89, -4.67, 12.17], [-2.31, -5.74, 12.95], [-10.46, -9.27, 13.02], [-3.38, -2.21, 13.02], [-4.18, -8.73, 13.3], [-9.66, -2.75, 13.3], [-10.46, -5.21, 13.89], [-3.38, -6.26, 13.89], [-3.54, -0.53, 13.92], [-10.3, -10.95, 13.92], [-11.1, -8.48, 14.51], [-2.74, -2.99, 14.51], [-3.54, -7.95, 14.79], [-10.3, -3.53, 14.79], [0.0, 0.0, 14.86], [-13.26, -10.41, 15.64], [-0.58, -1.07, 15.64], [-10.96, -6.81, 16.84], [-2.88, -4.67, 16.84], [-2.31, -5.74, 17.62], [-10.46, -9.27, 17.68], [-3.38, -2.21, 17.68], [-4.18, -8.73, 17.96], [-9.66, -2.75, 17.96], [-10.46, -5.21, 18.55], [-3.38, -6.26, 18.55], [-3.54, -0.53, 18.58], [-10.3, -10.95, 18.58], [-11.1, -8.48, 19.18], [-2.74, -2.99, 19.18], [-3.54, -7.95, 19.45], [-10.3, -3.53, 19.45], [0.0, 0.0, 19.52], [-13.26, -10.41, 20.3], [-0.59, -1.06, 20.3], [-10.93, -6.84, 21.68], [-2.88, -4.71, 21.6], [-11.52, -5.75, 22.42], [-10.54, -9.29, 22.47], [-3.4, -2.26, 22.36], [-4.22, -8.69, 22.64], [-9.64, -2.71, 22.74], [-10.45, -5.17, 23.35], [-3.37, -6.24, 23.39], [-3.56, -0.54, 23.16], [-10.33, -10.96, 23.37], [-11.2, -8.53, 23.98], [-2.77, -3.0, 23.88], [-3.64, -7.97, 24.17], [-10.33, -3.46, 24.2], [-4.78, -11.44, 24.23], [-4.33, -10.32, 25.02], [-0.88, -0.99, 24.96], [-5.62, -8.03, 52.98], [-6.86, -9.58, 51.17], [-5.62, -8.03, 49.36], [-6.85, -9.6, 45.85], [-5.61, -8.05, 44.04], [-6.85, -9.6, 42.22], [-5.61, -8.05, 38.63], [-6.85, -9.6, 36.82], [-5.61, -8.05, 35.0], [-6.83, -9.64, 31.47], [-5.6, -8.09, 29.66], [-6.83, -9.65, 27.85], [-8.38, -5.73, 52.98], [-9.63, -7.29, 51.17], [-8.39, -5.74, 49.36], [-9.62, -7.31, 45.85], [-8.38, -5.75, 44.04], [-9.62, -7.31, 42.22], [-8.38, -5.75, 38.63], [-9.62, -7.31, 36.82], [-8.38, -5.75, 35.0], [-9.6, -7.35, 31.47], [-8.36, -5.8, 29.66], [-9.61, -7.35, 27.85], [-11.61, -6.88, 52.98], [-3.63, -8.44, 51.17], [-11.62, -6.88, 49.36], [-3.62, -8.45, 45.85], [-11.61, -6.9, 44.04], [-3.62, -8.45, 42.22], [-11.61, -6.9, 38.63], [-3.62, -8.45, 36.82], [-11.61, -6.9, 35.0], [-3.61, -8.48, 31.48], [-11.59, -6.94, 29.66], [-3.6, -8.51, 27.87], [-7.92, -2.29, 52.98], [-9.16, -3.85, 51.17], [-7.92, -2.29, 49.36], [-9.16, -3.86, 45.85], [-7.92, -2.31, 44.04], [-9.16, -3.86, 42.22], [-7.92, -2.31, 38.63], [-9.16, -3.86, 36.82], [-7.92, -2.31, 35.0], [-9.14, -3.91, 31.47], [-7.89, -2.35, 29.69], [-9.12, -3.89, 27.87], [-1.92, -3.44, 52.98], [-3.17, -4.99, 51.17], [-1.93, -3.44, 49.36], [-3.16, -5.01, 45.85], [-1.92, -3.46, 44.04], [-3.16, -5.01, 42.22], [-1.92, -3.46, 38.63], [-3.16, -5.01, 36.82], [-1.92, -3.46, 35.0], [-3.15, -5.04, 31.47], [-1.9, -3.49, 29.66], [-3.14, -5.05, 27.84], [-5.15, -4.59, 52.98], [-6.4, -6.14, 51.17], [-5.16, -4.59, 49.36], [-6.39, -6.16, 45.85], [-5.15, -4.61, 44.04], [-6.39, -6.16, 42.22], [-5.15, -4.6, 38.63], [-6.39, -6.16, 36.82], [-5.15, -4.61, 35.0], [-6.37, -6.2, 31.47], [-5.13, -4.64, 29.66], [-6.37, -6.2, 27.84], [-6.08, -11.47, 52.98], [-2.71, -1.55, 51.17], [-6.08, -11.47, 49.36], [-2.7, -1.57, 45.85], [-1.46, -0.02, 44.04], [-2.7, -1.57, 42.22], [-1.46, -0.01, 38.63], [-2.7, -1.57, 36.82], [-1.46, -0.01, 35.0], [-2.67, -1.61, 31.48], [-1.44, -0.06, 29.67], [-2.68, -1.59, 27.84], [-4.69, -1.14, 52.98], [-5.94, -2.7, 51.17], [-4.69, -1.14, 49.36], [-5.93, -2.72, 45.85], [-4.69, -1.16, 44.04], [-5.93, -2.72, 42.22], [-4.69, -1.16, 38.63], [-5.93, -2.71, 36.82], [-4.69, -1.16, 35.0], [-5.9, -2.76, 31.48], [-4.66, -1.2, 29.67], [-5.91, -2.74, 27.87], [-8.85, -9.18, 52.98], [-10.09, -10.73, 51.17], [-8.85, -9.18, 49.36], [-10.08, -10.75, 45.85], [-8.84, -9.2, 44.04], [-10.08, -10.75, 42.22], [-8.84, -9.19, 38.63], [-10.08, -10.75, 36.82], [-8.84, -9.2, 35.0], [-10.05, -10.79, 31.49], [-8.82, -9.24, 29.67], [-10.07, -10.79, 27.87], [-12.08, -10.33, 52.98], [-8.7, -0.4, 51.17], [-12.08, -10.33, 49.36], [-8.7, -0.42, 45.85], [-12.07, -10.34, 44.04], [-8.7, -0.42, 42.22], [-12.07, -10.34, 38.63], [-8.7, -0.42, 36.82], [-12.07, -10.34, 35.0], [-8.68, -0.46, 31.49], [-12.05, -10.38, 29.69], [-8.66, -0.46, 27.88]], "relaxed_positions_A": [[-6.38, -6.84, 7.51], [-7.54, -4.68, 7.5], [-6.94, -5.74, 8.26], [-5.88, -9.19, 8.3], [-7.96, -2.26, 8.29], [-8.83, -8.69, 8.56], [-5.02, -2.74, 8.56], [-5.82, -5.21, 9.17], [-7.98, -6.24, 9.27], [-8.14, -0.54, 9.15], [-5.67, -10.93, 9.12], [-6.53, -8.49, 9.81], [-7.31, -3.0, 9.78], [-8.19, -7.93, 10.07], [-5.65, -3.54, 10.05], [-9.23, -11.47, 10.08], [-8.66, -10.4, 10.87], [-5.21, -1.05, 10.86], [-6.34, -6.81, 12.18], [-7.5, -4.67, 12.17], [-6.92, -5.74, 12.95], [-5.84, -9.27, 13.02], [-8.0, -2.21, 13.02], [-8.79, -8.73, 13.3], [-5.05, -2.75, 13.3], [-5.84, -5.21, 13.89], [-8.0, -6.26, 13.89], [-8.15, -0.53, 13.92], [-5.69, -10.95, 13.92], [-6.49, -8.48, 14.51], [-7.35, -2.99, 14.51], [-8.15, -7.95, 14.79], [-5.69, -3.53, 14.79], [-4.61, 0.0, 14.86], [-8.65, -10.41, 15.64], [-5.19, -1.07, 15.64], [-6.34, -6.81, 16.84], [-7.5, -4.67, 16.84], [-6.92, -5.74, 17.62], [-5.84, -9.27, 17.68], [-8.0, -2.21, 17.68], [-8.79, -8.73, 17.96], [-5.05, -2.75, 17.96], [-5.84, -5.21, 18.55], [-8.0, -6.26, 18.55], [-8.15, -0.53, 18.58], [-5.69, -10.95, 18.58], [-6.49, -8.48, 19.18], [-7.35, -2.99, 19.18], [-8.15, -7.95, 19.45], [-5.69, -3.53, 19.45], [-4.61, 0.0, 19.52], [-8.65, -10.41, 20.31], [-5.19, -1.08, 20.3], [-6.39, -6.77, 21.58], [-7.55, -4.64, 21.66], [-6.97, -5.73, 22.41], [-5.88, -9.21, 22.31], [-7.99, -2.18, 22.48], [-8.87, -8.71, 22.69], [-5.07, -2.78, 22.64], [-5.89, -5.22, 23.36], [-8.03, -6.29, 23.35], [-8.18, -0.52, 23.39], [-5.69, -10.94, 23.05], [-6.51, -8.51, 23.86], [-7.34, -2.95, 23.98], [-8.17, -8.03, 24.18], [-5.67, -3.48, 24.18], [-4.55, -0.02, 24.16], [-8.51, -10.45, 24.89], [-5.07, -1.12, 24.95], [-11.0, -6.84, 7.51], [-2.92, -4.68, 7.5], [-2.32, -5.74, 8.26], [-10.5, -9.19, 8.3], [-3.35, -2.26, 8.29], [-4.22, -8.69, 8.56], [-9.63, -2.74, 8.56], [-10.43, -5.21, 9.17], [-3.37, -6.24, 9.27], [-3.53, -0.54, 9.15], [-10.28, -10.93, 9.12], [-11.14, -8.49, 9.81], [-2.7, -3.0, 9.78], [-3.57, -7.93, 10.07], [-10.26, -3.54, 10.05], [-4.61, -11.47, 10.08], [-13.27, -10.4, 10.87], [-0.6, -1.05, 10.86], [-10.95, -6.81, 12.18], [-2.89, -4.67, 12.17], [-2.31, -5.74, 12.95], [-10.46, -9.27, 13.02], [-3.38, -2.21, 13.02], [-4.18, -8.73, 13.3], [-9.66, -2.75, 13.3], [-10.46, -5.21, 13.89], [-3.38, -6.26, 13.89], [-3.54, -0.53, 13.92], [-10.3, -10.95, 13.92], [-11.1, -8.48, 14.51], [-2.74, -2.99, 14.51], [-3.54, -7.95, 14.79], [-10.3, -3.53, 14.79], [0.0, 0.0, 14.86], [-13.26, -10.41, 15.64], [-0.58, -1.07, 15.64], [-10.96, -6.81, 16.84], [-2.88, -4.67, 16.84], [-2.31, -5.74, 17.62], [-10.46, -9.27, 17.68], [-3.38, -2.21, 17.68], [-4.18, -8.73, 17.96], [-9.66, -2.75, 17.96], [-10.46, -5.21, 18.55], [-3.38, -6.26, 18.55], [-3.54, -0.53, 18.58], [-10.3, -10.95, 18.58], [-11.1, -8.48, 19.18], [-2.74, -2.99, 19.18], [-3.54, -7.95, 19.45], [-10.3, -3.53, 19.45], [0.0, 0.0, 19.52], [-13.26, -10.41, 20.31], [-0.58, -1.07, 20.3], [-10.93, -6.81, 21.64], [-2.86, -4.68, 21.56], [-11.52, -5.73, 22.39], [-10.52, -9.27, 22.45], [-3.41, -2.25, 22.33], [-4.22, -8.67, 22.62], [-9.65, -2.73, 22.7], [-10.47, -5.17, 23.34], [-3.38, -6.24, 23.33], [-3.58, -0.53, 23.09], [-10.33, -10.95, 23.33], [-11.18, -8.51, 23.95], [-2.78, -2.96, 23.87], [-3.62, -7.97, 24.15], [-10.35, -3.44, 24.18], [-4.76, -11.43, 24.16], [-4.27, -10.32, 24.94], [-0.83, -0.99, 24.89], [-5.56, -8.06, 52.99], [-6.8, -9.61, 51.18], [-5.56, -8.06, 49.37], [-6.8, -9.63, 45.86], [-5.56, -8.08, 44.05], [-6.8, -9.63, 42.24], [-5.56, -8.08, 38.64], [-6.8, -9.63, 36.83], [-5.56, -8.08, 35.02], [-6.82, -9.64, 31.5], [-5.59, -8.09, 29.69], [-6.82, -9.64, 27.87], [-8.33, -5.76, 52.99], [-9.57, -7.32, 51.18], [-8.33, -5.76, 49.37], [-9.57, -7.33, 45.86], [-8.33, -5.78, 44.05], [-9.57, -7.34, 42.24], [-8.33, -5.78, 38.64], [-9.57, -7.33, 36.83], [-8.33, -5.78, 35.02], [-9.59, -7.35, 31.5], [-8.35, -5.8, 29.69], [-9.6, -7.35, 27.88], [-11.56, -6.91, 52.99], [-3.58, -8.46, 51.18], [-11.56, -6.91, 49.37], [-3.57, -8.48, 45.86], [-11.56, -6.93, 44.05], [-3.57, -8.48, 42.24], [-11.56, -6.93, 38.64], [-3.57, -8.48, 36.83], [-11.56, -6.93, 35.02], [-3.6, -8.49, 31.51], [-11.58, -6.93, 29.69], [-3.59, -8.51, 27.9], [-7.87, -2.32, 52.99], [-9.11, -3.87, 51.18], [-7.87, -2.32, 49.37], [-9.11, -3.89, 45.86], [-7.87, -2.34, 44.05], [-9.11, -3.89, 42.24], [-7.87, -2.34, 38.64], [-9.11, -3.89, 36.83], [-7.87, -2.34, 35.02], [-9.14, -3.91, 31.5], [-7.89, -2.35, 29.71], [-9.12, -3.9, 27.89], [-1.87, -3.47, 52.99], [-3.11, -5.02, 51.18], [-1.87, -3.47, 49.37], [-3.11, -5.04, 45.86], [-1.87, -3.49, 44.05], [-3.11, -5.04, 42.24], [-1.87, -3.48, 38.64], [-3.11, -5.04, 36.83], [-1.87, -3.49, 35.02], [-3.14, -5.05, 31.5], [-1.9, -3.5, 29.68], [-3.13, -5.05, 27.86], [-5.1, -4.62, 52.99], [-6.34, -6.17, 51.18], [-5.1, -4.62, 49.37], [-6.34, -6.19, 45.86], [-5.1, -4.63, 44.05], [-6.34, -6.19, 42.24], [-5.1, -4.63, 38.64], [-6.34, -6.19, 36.83], [-5.1, -4.63, 35.02], [-6.36, -6.2, 31.5], [-5.12, -4.65, 29.68], [-6.37, -6.2, 27.86], [-6.02, -11.5, 52.99], [-2.65, -1.58, 51.18], [-6.02, -11.5, 49.37], [-2.65, -1.6, 45.86], [-1.41, -0.04, 44.05], [-2.65, -1.6, 42.24], [-1.41, -0.04, 38.64], [-2.65, -1.6, 36.83], [-1.41, -0.04, 35.02], [-2.67, -1.61, 31.5], [-1.43, -0.06, 29.69], [-2.68, -1.6, 27.87], [-4.64, -1.17, 52.99], [-5.88, -2.73, 51.18], [-4.64, -1.17, 49.37], [-5.88, -2.74, 45.86], [-4.64, -1.19, 44.05], [-5.88, -2.74, 42.24], [-4.64, -1.19, 38.64], [-5.88, -2.74, 36.83], [-4.64, -1.19, 35.02], [-5.89, -2.76, 31.5], [-4.66, -1.2, 29.69], [-5.91, -2.75, 27.89], [-8.79, -9.21, 52.99], [-10.03, -10.76, 51.18], [-8.79, -9.21, 49.37], [-10.03, -10.78, 45.86], [-8.79, -9.22, 44.05], [-10.03, -10.78, 42.24], [-8.79, -9.22, 38.64], [-10.03, -10.78, 36.83], [-8.79, -9.22, 35.02], [-10.05, -10.79, 31.51], [-8.81, -9.24, 29.69], [-10.07, -10.79, 27.89], [-12.02, -10.35, 52.99], [-8.65, -0.43, 51.18], [-12.02, -10.35, 49.37], [-8.64, -0.45, 45.86], [-12.02, -10.37, 44.05], [-8.64, -0.45, 42.24], [-12.02, -10.37, 38.64], [-8.64, -0.45, 36.83], [-12.02, -10.37, 35.02], [-8.68, -0.46, 31.52], [-12.04, -10.39, 29.72], [-8.65, -0.47, 27.91]], "largest_force_eV_per_A": 0.247}, "run_times": ["structure search with the learned potential PET-MAD and D3 (264 atoms): 1,149 s on 16 vCPUs (AMD EPYC).", "r²SCAN+rVV10 potentials and edges of a bulk crystal in our DFT code, 2 runs (6 to 18 atoms): 4 to 10 s each on 16 vCPUs (AMD EPYC, Intel Xeon).", "HSE06 band edges of a bulk crystal in our DFT code, 2 runs (6 to 18 atoms): 16 to 31 s each on 16 vCPUs (AMD EPYC, Intel Xeon).", "r²SCAN+rVV10 relaxation of a slab in our DFT code, 3 runs (120 to 264 atoms): 72 to 1,895 s each on 16 vCPUs (Intel Xeon).", "r²SCAN+rVV10 single point of a slab in our DFT code (264 atoms): 360 s on 60 vCPUs (Intel Xeon).", "r²SCAN+rVV10 single point of a slab in our DFT code, 2 runs (120 to 144 atoms): 73 to 132 s each on 16 vCPUs (Intel Xeon)."]}